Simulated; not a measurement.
{"material": "amorphous As₄₈Se₅₂", "family": "chalcogenide glasses", "design": {"Ge": 0, "As": 48, "Sb": 0, "Si": 0, "Ga": 0, "chalcogens": {"Se": 100}}, "nominal_atomic_percent": {"As": 48, "Se": 52.0}, "method": "One small cell of this glass, which a learned potential quenched from the melt. r²SCAN-D3 in the DFT code relaxed the atoms without spin, in a cell whose volume the potential had set, and HSE06 was run on the result. A gap lies between a cell's highest filled and lowest empty levels at Γ. The gap without tail states leaves about four orbitals per hundred atoms out of each band. The formation energy is from the elements' crystals, with no correction. The quench is many orders of magnitude faster than any real melt's, and the glass has no hydrogen or pores, so a deposited film may be denser or lighter. This composition may crystallise or unmix when it is really melted. In tests r²SCAN-D3 lowered the potential's resting cells by 20 to 75 meV/atom, so the potential's structures are approximate.", "check_against_measurements": "None of these values has been checked against measurements.", "atoms_in_the_cell": {"As": 38, "Se": 41}, "shows_crystalline_order": false, "formation_energy_ev_per_atom": -0.013, "r2scan_gap_ev": 0.854, "r2scan_gap_without_tail_states_ev": 1.538, "hse06_gap_ev": 1.243, "hse06_gap_without_tail_states_ev": 1.998, "relaxation": {"converged": true, "steps": 20, "energy_change_ev": -2.126, "largest_force_left_ev_per_angstrom": 0.04}, "structure_from_the_learned_potential": {"cubic_cell_side_angstrom": 13.338, "positions_angstrom": {"As": [[10.316, 11.683, 5.589], [10.98, 5.284, 6.332], [3.726, 5.347, 4.154], [5.703, 12.636, 4.915], [8.598, 7.406, 4.229], [0.834, 5.41, 0.212], [9.798, 9.426, 6.552], [10.773, 1.102, 3.463], [12.697, 11.398, 6.2], [8.882, 11.315, 2.281], [12.649, 2.018, 6.448], [3.897, 8.125, 8.86], [12.325, 13.246, 7.825], [11.659, 3.704, 1.267], [0.031, 6.934, 8.639], [2.119, 11.106, 10.418], [3.943, 2.974, 7.01], [0.731, 12.201, 4.237], [7.283, 8.802, 10.283], [2.383, 8.091, 11.765], [11.153, 7.328, 1.195], [5.434, 11.625, 2.376], [7.223, 12.852, 1.204], [2.03, 4.592, 6.976], [1.913, 9.467, 6.497], [4.088, 1.051, 4.128], [4.415, 10.501, 9.617], [3.79, 11.765, 7.58], [6.715, 4.176, 12.039], [7.931, 8.368, 0.159], [7.072, 1.593, 2.581], [12.484, 0.666, 13.154], [5.225, 6.08, 1.181], [5.097, 1.656, 10.276], [1.457, 7.241, 1.908], [8.262, 2.221, 12.069], [13.284, 8.763, 11.956], [11.438, 1.836, 10.316]], "Se": [[11.038, 6.251, 8.552], [12.295, 6.475, 12.327], [10.12, 3.601, 11.41], [5.479, 7.186, 3.267], [9.344, 10.329, 0.134], [2.114, 12.939, 8.862], [9.378, 2.48, 2.04], [10.802, 8.336, 4.648], [8.628, 5.588, 5.83], [4.06, 8.35, 6.477], [5.992, 7.018, 9.282], [2.955, 8.674, 0.697], [6.005, 9.245, 12.31], [12.96, 8.785, 1.781], [7.5, 1.398, 9.93], [2.07, 10.161, 4.184], [10.489, 2.986, 6.942], [4.048, 4.154, 2.08], [3.696, 13.237, 2.047], [7.36, 4.937, 0.908], [1.512, 4.16, 4.702], [7.605, 9.126, 5.625], [5.658, 13.241, 7.448], [2.446, 5.695, 11.812], [12.82, 2.185, 2.693], [11.618, 5.573, 2.765], [4.804, 3.777, 9.119], [0.535, 12.002, 0.164], [8.873, 7.413, 11.471], [2.158, 0.366, 5.463], [5.373, 4.286, 5.587], [11.011, 12.458, 2.118], [12.895, 9.095, 9.583], [0.392, 7.571, 6.316], [10.891, 13.158, 11.537], [9.931, 12.968, 7.576], [2.589, 12.392, 12.418], [7.672, 0.652, 4.666], [4.93, 2.645, 12.518], [0.618, 3.055, 8.207], [0.2, 2.061, 11.502]]}}, "structure_relaxed_by_dft": {"cubic_cell_side_angstrom": 13.338, "positions_angstrom": {"As": [[10.279, 11.835, 5.69], [10.834, 5.412, 5.959], [3.626, 5.465, 4.358], [5.93, 12.994, 4.85], [8.638, 7.811, 3.867], [1.232, 5.447, 0.379], [9.634, 9.632, 6.561], [11.267, 0.896, 3.382], [12.593, 11.513, 6.541], [9.238, 11.114, 2.365], [12.565, 2.229, 6.24], [3.617, 8.261, 8.988], [12.225, 0.26, 7.825], [11.993, 3.287, 1.152], [12.917, 6.746, 8.69], [2.109, 11.348, 10.307], [3.777, 2.755, 7.108], [0.62, 12.159, 4.55], [6.991, 8.97, 10.182], [2.382, 8.45, 12.014], [11.244, 6.932, 1.176], [5.79, 11.111, 2.942], [7.214, 12.347, 1.434], [2.093, 4.566, 7.057], [1.717, 9.237, 6.701], [4.503, 1.079, 3.378], [4.31, 10.616, 9.475], [3.586, 11.678, 7.285], [6.798, 4.145, 12.288], [7.764, 8.53, 0.093], [6.868, 1.314, 2.333], [12.481, 0.551, 12.985], [5.467, 6.309, 1.354], [5.086, 1.638, 10.37], [1.46, 7.246, 2.149], [8.298, 2.172, 12.19], [13.178, 8.734, 12.027], [11.44, 1.844, 10.296]], "Se": [[10.583, 6.344, 8.2], [12.564, 6.377, 12.406], [10.189, 3.544, 11.636], [5.836, 7.207, 3.47], [9.669, 10.025, 0.236], [2.113, 13.056, 8.566], [9.924, 2.356, 1.99], [10.845, 8.74, 4.703], [8.59, 5.726, 5.138], [3.933, 8.25, 6.593], [5.562, 7.091, 9.748], [2.869, 8.8, 0.999], [6.126, 9.895, 12.239], [12.769, 8.584, 1.902], [7.486, 1.674, 9.966], [1.75, 9.975, 4.43], [10.295, 3.072, 6.376], [3.697, 4.666, 2.039], [3.846, 12.378, 2.326], [7.304, 4.706, 1.219], [1.55, 4.208, 4.76], [7.522, 9.359, 5.37], [5.766, 12.828, 7.215], [2.669, 6.087, 11.94], [0.008, 1.899, 2.638], [12.134, 5.242, 2.635], [4.426, 3.669, 9.25], [0.729, 12.052, 0.091], [8.597, 7.57, 11.399], [2.126, 0.368, 5.459], [5.182, 3.944, 5.51], [11.328, 12.235, 1.968], [12.604, 8.933, 9.707], [0.201, 7.395, 6.428], [10.836, 13.107, 11.375], [9.845, 13.181, 7.668], [2.691, 12.58, 12.286], [7.811, 1.02, 4.538], [4.97, 2.526, 12.599], [0.182, 3.525, 8.058], [0.308, 1.838, 11.278]]}}, "run_times": ["a learned potential's quench at 0.5 K/ps in LAMMPS, 4 melts to a run, 4 runs (400 atoms): 4,212 to 5,400 s each on 4 vCPUs (AMD EPYC, Intel Xeon).", "a learned potential's quench of 6 small cells in LAMMPS (79 atoms): 334 s on 4 vCPUs (AMD EPYC).", "r²SCAN-D3 relaxation, 6 runs (79 to 80 atoms): 153 to 408 s each on 16 vCPUs (AMD EPYC).", "r²SCAN-D3 single point, 6 runs (79 to 80 atoms): 9 to 13 s each on 16 vCPUs (AMD EPYC).", "HSE06 single point, 6 runs (79 to 80 atoms): 24 to 154 s each on 16 vCPUs (AMD EPYC, Intel Xeon)."]}